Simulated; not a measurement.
{"film": "amorphous In–Zn oxide (In:Zn = 1:3)", "defect": "one added F", "series": "Added F atoms in amorphous In–Zn oxide (In:Zn = 1:3), from site to site", "method": "Plane-wave PAW DFT in our DFT code, at the one k-point (¼, ¼, ¼) and at the film's own fixed lattice. r²SCAN found the structures, with the middle of a smooth cutoff at 330 eV in the searches and then at 540 eV. HSE06, DD-PBE0 and HISS are single points at those structures, at 510 eV. DD-PBE0 has 1/ε∞ = 0.252 of exact exchange, by the film's calculated ε∞, and HISS is a double range-separated hybrid. An even number of electrons was relaxed without spin, and then tested for a lower magnetic state in r²SCAN, but not in the hybrids. \"HSE06, relaxed\" is no single point, but has each structure converged again in HSE06. At each charge DFT relaxed starting structures about the site. Where a first round of those gave a form of the wanted sort, with an even number of electrons, a learned potential proposed more. The lowest form of that sort was taken, which needn't be the lowest in the cell. Where hops were searched, it then settled, step by step, into any lower minimum that it reaches with its charge kept, either over less than 0.2 eV or, if that minimum is no hop away, by a way no higher than its lowest hop. The film wasn't annealed about it. Only the ion F⁻ was searched, between the film's atoms or in the place of an O that it pushes out. The first starts lay within about 3.5 Å of the chosen O, and were followed wherever they relaxed to. A hop moves the defect by over 1.5 Å, or changes which anions are bonded to each other. It keeps its charge all the way, and in r²SCAN has a barrier back of at least 0.15 eV. Ways on which the charge leaves for a band weren't aimed at, and don't count. A move of under 2.5 Å counts only if the ion both loses a metal and gains one. Changing places with an O was hardly searched. A hop may only cross the void that it's in, and leaving that can take several times as much, so the lowest doesn't show how mobile it is. A hop's barrier is r²SCAN's highest saddle over the start, with no zero-point energy or correction for images. Where it has several, those within 0.1 eV of that one were tested too, and some lower ones, as where its prefactor is large. Its rate adds the waiting time over any of them that lengthens the wait by a quarter or more in some method. An untested one may still be the slowest. A rate is along that one way, and counts no time in any minimum but the start. A hop's end may fall further. A single hop may be undone, so these aren't the activation energies of diffusion. Climbing-image nudged elastic bands (NEBs) ran towards the likeliest neighbouring minima. A saddle was sought at each hump, and any that converged was relaxed down both sides, until saddles, or NEBs with no hump, joined the two ends, or a few rounds had run. The lowest hops found are given, with each sort of end in turn. Rates are from harmonic transition-state theory with quantum modes and no thermal expansion, times Skodje and Truhlar's tunnelling factor for a parabolic barrier. A prefactor is one saddle's rate divided by exp(−barrier/kT), so it includes the zero-point energy, which the barrier leaves out. Every method's rate has r²SCAN's prefactor, in which any other mode within 15 cm⁻¹ of zero counts as 15. The modes are the whole cell's, at the lower cutoff. Structures and charges are r²SCAN's. A way that was still unjoined after a few rounds of NEBs was dropped, unless those put it under every joined hop, in which case more were run. In, Ga and Zn count as bonded to O, F or N within 2.65, 2.35 and 2.5 Å, and to Cl within 0.35 more. Two anions are bonded within 2.1 Å, or 2.3 with Cl. A metal's count of O leaves out an added O₂. Its bond to O is broken or made if it passes that length by 0.15 Å on both sides.", "film's_making": "The film is modelled by 7 cubic, periodic and stoichiometric cells of 153 atoms, with no surface and no hydrogen of their own. A learned potential cooled each from a melt, at 30 K/ps from 1,900 to 700 K, at no pressure. Most compositions were cooled more slowly, but those like this one then tend to crystallise. 3 more of this film's cells were dropped for beginning to crystallise. r²SCAN relaxed the cells to zero pressure, though a cube keeps a shear stress of about 1 GPa, and aged them: it put a vacancy (neutral, and +2) or a proton at each O, or a hydride beside each metal atom, relaxed, undid that and relaxed again, and kept any form that was over 0.04 eV lower with no O–O or metal–metal bond. A wider search can still find lower ones. A sputtered or ALD film isn't made so, and its structure may differ.", "known_errors": "At 14 sites of seven such defects in two compositions, r²SCAN's search was repeated with about twice the starts and paths. Two, of F and Cl in an O's place, found lower starts and hadn't ended. Of the others' 14 lowest barriers, eight stayed within 0.05 eV, and six fell, by 3 to 23%, so a lower hop is often missed. Converged again in cells four times as large, in r²SCAN at the lower cutoff, 13 barriers moved by 0.06 eV (root mean square; 4% of their mean), and one of them by about 20%. Another, which moves 26 atoms, didn't converge there. At the same structures, 94 r²SCAN barriers, none of them O₂'s, differed in VASP by 0.05 eV (root mean square; 4% of their mean), and the oxide ion's by 9%. Against the RPA at the same structures, 131 barriers of F, Cl, N₂ and the oxide ion differed by 8% in r²SCAN, 4% in HSE06, 5% in DD-PBE0 and 14% in HISS (root mean squares, over their mean of 1.3 eV). These defects' prefactors weren't tested, and nor was the harmonic approximation.", "lab_check": "We know of no measured barrier or rate that is surely this defect's, so these values are unchecked.", "cell": {"atoms": "In18 Zn54 O81", "side_Å": 12.35, "film's_density_g/cm³": 6.03}, "site": "cell 1, site 89, an O that was chosen at random, apart from its cell's others", "charges": [{"charge": "−1", "start": {"it_is": "a fluoride ion", "its_anions": [{"atom": "F", "its_metals_(and_how_many_O_each_has)": "Zn at 1.96 Å (3 O), Zn at 2.05 Å (4 O)", "Bader_charge_e": -0.8}]}, "search": "21 relaxations at neighbouring places, 23 NEBs and 22 saddles, some of which may be the same", "hops": [{"hop": "F moves to another place", "its_move_Å": 2.41, "its_metals": {"kept": "Zn", "lost": "Zn", "gained": "Zn"}, "saddles_on_the_way": 2, "at_the_highest": "a rearrangement on the way", "film's_change": {"furthest_move": "F by 2.41 Å", "move_over_0.5_Å": "1 F, 4 O and 1 In", "bonds_broken": "1 In–O and 2 Zn–O", "bonds_made": "3 Zn–O"}, "saddle": {"its_unstable_mode_moves_most": "O", "its_anions": [{"atom": "F", "its_metals_(and_how_many_O_each_has)": "Zn at 1.99 Å (4 O), Zn at 2.17 Å (4 O), Zn at 2.47 Å (4 O)", "Bader_charge_e": -0.81}], "moving_O's_metals": "Zn at 1.90 Å (4 O), In at 2.08 Å (4 O), Zn at 2.14 Å (5 O)", "atoms_within_3.5_Å_of_the_moving_O_xyz": "O 0.00 0.00 0.00; Zn 0.71 1.64 -0.65; In 1.26 -1.65 -0.12; Zn -1.90 0.77 0.62; Zn 1.78 0.34 1.75; Zn -0.96 -1.38 1.91; O 0.99 -1.57 1.93; O -0.60 2.65 0.38; O -2.38 -1.30 0.42; O 2.50 1.46 0.27; O 0.15 -2.59 -1.55; O -1.55 0.46 2.58; Zn -1.70 -2.74 -0.65; O 1.28 1.80 -2.48; Zn -0.13 -1.34 -3.06", "imaginary_wavenumber_cm⁻¹": 71}, "end": {"it_is": "a fluoride ion", "its_anions": [{"atom": "F", "its_metals_(and_how_many_O_each_has)": "Zn at 2.00 Å (4 O), Zn at 2.29 Å (4 O)", "Bader_charge_e": -0.81}]}, "end_over_the_start_eV": {"r²SCAN": 0.16, "HSE06": 0.14, "DD-PBE0": 0.14, "HISS": 0.09, "HSE06, relaxed": 0.14}, "barrier_eV": {"r²SCAN": 0.31, "HSE06": 0.27, "DD-PBE0": 0.27, "HISS": 0.28, "HSE06, relaxed": 0.27}, "barrier's_range_across_methods": {"eV": 0.04, "percent_of_their_mean": 13}, "zero-point_change_eV": 0.0, "other_saddles_that_slow_it": [{"over_r²SCAN's_highest_eV": {"r²SCAN": -0.04, "HSE06": -0.02, "DD-PBE0": -0.02, "HISS": 0.0}, "imaginary_wavenumber_cm⁻¹": 59, "zero-point_change_eV": 0.0, "prefactor_THz": {"100 °C": 4.5, "250 °C": 4.6, "400 °C": 4.7}}], "rates": {"100 °C": {"prefactor_THz": 2.0, "log10_of_the_rate_per_second": {"r²SCAN": 8.1, "HSE06": 8.5, "DD-PBE0": 8.5, "HISS": 8.3, "HSE06, relaxed": 8.5}, "range_in_decades": 0.5}, "250 °C": {"prefactor_THz": 2.1, "log10_of_the_rate_per_second": {"r²SCAN": 9.3, "HSE06": 9.6, "DD-PBE0": 9.6, "HISS": 9.4, "HSE06, relaxed": 9.6}, "range_in_decades": 0.3}, "400 °C": {"prefactor_THz": 2.1, "log10_of_the_rate_per_second": {"r²SCAN": 9.9, "HSE06": 10.2, "DD-PBE0": 10.2, "HISS": 10.1, "HSE06, relaxed": 10.2}, "range_in_decades": 0.3}}, "notes": ["Its rates count the other saddle given too, while the barrier and the prefactor beside them are those of r²SCAN's highest alone. A height over it is from single points at both saddles, as the search left them, with spin tested only at a narrow gap. Relaxed HSE06 takes HSE06's."]}, {"hop": "F moves to another place", "its_move_Å": 4.01, "its_metals": {"kept": "none", "lost": "Zn2", "gained": "Zn2"}, "saddles_on_the_way": 3, "film's_change": {"furthest_move": "F by 4.01 Å", "move_over_0.5_Å": "1 F, 5 O and 2 Zn", "bonds_broken": "2 In–O and 6 Zn–O", "bonds_made": "2 In–O and 6 Zn–O"}, "saddle": {"its_unstable_mode_moves_most": "F", "its_anions": [{"atom": "F", "its_metals_(and_how_many_O_each_has)": "Zn at 1.93 Å (4 O), Zn at 2.08 Å (4 O)", "Bader_charge_e": -0.8}], "atoms_within_3.5_Å_of_the_moving_F_xyz": "F 0.00 0.00 0.00; Zn -0.75 1.68 -0.56; Zn -1.45 -0.95 1.15; O 2.27 -0.32 -0.81; O -2.39 0.72 0.62; Zn 2.42 0.60 0.88; Zn 0.60 -2.69 -0.72; O -1.30 -2.60 0.03; O -0.09 -1.33 2.58; O 0.84 2.39 -1.65; In 1.85 0.74 -2.44; O 1.73 1.02 2.58; O -2.14 1.81 -2.00; Zn 0.13 0.40 3.42", "imaginary_wavenumber_cm⁻¹": 92}, "end": {"it_is": "a fluoride ion", "its_anions": [{"atom": "F", "its_metals_(and_how_many_O_each_has)": "Zn at 1.99 Å (3 O), Zn at 2.02 Å (4 O)", "Bader_charge_e": -0.8}]}, "end_over_the_start_eV": {"r²SCAN": 0.22, "HSE06": 0.22, "DD-PBE0": 0.21, "HISS": 0.25, "HSE06, relaxed": 0.21}, "barrier_eV": {"r²SCAN": 0.9, "HSE06": 0.86, "DD-PBE0": 0.86, "HISS": 0.82, "HSE06, relaxed": 0.86}, "barrier's_range_across_methods": {"eV": 0.08, "percent_of_their_mean": 10}, "zero-point_change_eV": 0.04, "rates": {"100 °C": {"prefactor_THz": 0.95, "log10_of_the_rate_per_second": {"r²SCAN": -0.2, "HSE06": 0.4, "DD-PBE0": 0.3, "HISS": 0.9, "HSE06, relaxed": 0.3}, "range_in_decades": 1.1}, "250 °C": {"prefactor_THz": 1.2, "log10_of_the_rate_per_second": {"r²SCAN": 3.4, "HSE06": 3.8, "DD-PBE0": 3.8, "HISS": 4.2, "HSE06, relaxed": 3.8}, "range_in_decades": 0.8}, "400 °C": {"prefactor_THz": 1.3, "log10_of_the_rate_per_second": {"r²SCAN": 5.4, "HSE06": 5.7, "DD-PBE0": 5.7, "HISS": 6.0, "HSE06, relaxed": 5.7}, "range_in_decades": 0.6}}}], "barriers_of_the_other_hops_that_were_found,_in_r²SCAN_at_the_lower_cutoff_eV": [1.87, 1.92, 2.0, 2.05, 2.35], "notes": ["r²SCAN's search also met a minimum 0.12 eV under the start, with the defect 4.2 Å away and 7 of the atoms moved by over 0.5 Å."]}], "note_on_the_runs": "A run of rough relaxations has up to four, with the time of all and the steps of the longest.", "run_times": ["rough r²SCAN relaxations of a search, in our DFT code, 6 runs (154 atoms): 277 to 1,199 s each on 4 vCPUs (AMD EPYC, Intel Xeon).", "rough r²SCAN bands, with their saddles and descents, in our DFT code, 23 runs (154 atoms): 222 to 2,874 s each on 4 vCPUs (AMD EPYC, Intel Xeon).", "r²SCAN saddle search and single point, in our DFT code, 2 runs (154 atoms): 173 to 301 s each on 8 vCPUs (AMD EPYC, Intel Xeon).", "single points in HSE06, DD-PBE0, HISS, with the search for lower states, in our DFT code, 4 runs (154 atoms): 577 to 1,354 s each on 16 vCPUs (AMD EPYC, Intel Xeon).", "HSE06 saddle search and single point, in our DFT code, 2 runs (154 atoms): 521 to 941 s each on 16 vCPUs (AMD EPYC, Intel Xeon).", "r²SCAN relaxation and single point, in our DFT code, 2 runs (154 atoms): 241 to 254 s each on 8 vCPUs (Intel Xeon).", "HSE06 relaxation and single point, in our DFT code, 2 runs (154 atoms): 794 to 1,067 s each on 16 vCPUs (Intel Xeon).", "the whole cell's rough r²SCAN force constants, by finite differences, in our DFT code, 4 runs (154 atoms): 151 to 159 s each on one H100.", "single points in r²SCAN, HSE06, DD-PBE0, HISS, with the search for lower states, in our DFT code, 2 runs (154 atoms): 37 to 38 s each on one H100."]}